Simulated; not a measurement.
{"material": "I-4 Ni₃P(110) on Imma Zn₂SnO₄(001) [spinel (100)]", "family": "metals on semiconductors and insulators", "design": {"substrate": "Zn2SnO4", "film": "Ni3P", "fit": 1}, "method": "One abrupt interface between two stoichiometric slabs in vacuum, at 0 K, with the film strained to the substrate. Indices are on the axes of each space group's standard setting. Each crystal was relaxed beforehand in r²SCAN+rVV10 in VASP. The learned potential PET-MAD ranked its faces and endings, and with D3 chose the arrangement, and but for magnetic metals and some other magnets set the film's thinning and inner displacements and each slab's far face, which DFT holds as they are. r²SCAN+rVV10 in our DFT code (PAW, 480 eV, dipole correction) relaxed up to 6 Å on each side of the interface, and the same atoms of each slab alone, for up to three pairs of endings. The values are those of the pair with the highest work of separation less the cost of its two cuts, which is the potential's less what the bare slabs gain in DFT. Band edges are those of the unstrained bulk crystals in HSE06, plus any spin–orbit shift from r²SCAN in VASP, lined up by the atoms' potentials in each slab's middle, and followed to the interface along any field there.", "check_against_measurements": {"summary": "The barriers were compared with published measurements on 249 pairs, whatever face was measured and with a pair's two barriers related by its measured gap, and were 0.45 eV off for electrons and 0.53 for holes (root mean square), with the largest misses on wide gaps. Their differences between two substrates under one metal beat predicting none, though for electrons only narrowly without the gaps of over 5 eV, but those between two metals on one substrate didn't: they were 0.44 eV off against 0.38, though 70% of those measured at 0.2 eV or more had the right sign. The works were compared with those of 62 pairs, mostly from liquid drops on ceramics or glass and then raised by 28% (the median by which the solid metals' calculated surface energies exceed their liquids' measured surface tensions), and were 0.76 J/m² too high on average, most of all on nitrides, SiC and diamond, and their differences were worse than predicting none (1.04 against 0.54 J/m²). The dipole is unchecked. Where two metals' barriers were calculated to differ by 0.65 eV or more, the measured difference was typically a third of that, so a ranking of metals is the calculation's, and may not hold in real contacts. The 25 electron barriers that were calculated at 0.6 eV or less, with 1.5 eV or more for holes, were 0.5 eV too low on average. About a fifth of the library was added after this comparison: most of its magnets, ordered alloys and semimetals, every crystal of over 24 atoms, and those with Pr, Nd or a noble gas. Eleven electron barriers with those metals, seven of them Cr's, were then 0.77 eV off, or 0.43 without Cr on BN, which was 2.2 eV too low. Three more were stopped unfinished.", "properties": {"electron barrier": {"bar": "missed, with an error in a change of substrate of 0.63 eV, against a bar of 0.40 and 1.31 for predicting no change", "least_change_taken_as_resolved": "0.65 eV"}, "hole barrier": {"bar": "missed, with an error in a change of substrate of 0.80 eV, against a bar of 0.40 and 1.71 for predicting no change", "least_change_taken_as_resolved": "0.8 eV"}}, "failed": {"a barrier's change between two metals on one substrate": "an error of 0.44 eV, against a bar of 0.40 and 0.38 for predicting no change", "work of separation": "an error in a change of 1.04 J/m², against a bar of 0.45 and 0.54 for predicting no change"}}, "known_limit": "Against measurements of liquid metals on crystals with a gap, this method's works of separation did worse than predicting no change. They are those of ideal, clean faces, and can be many times the measured ones, above all on diamond, SiC and nitrides. Our DFT code often warns that a k-mesh, which is shifted off Γ, lacks the crystal's symmetry. For 107 bulk crystals with that warning, the HSE06 gaps were within 0.1 eV of VASP's. Its effect on the slabs is untested.", "warnings": ["Zn₂SnO₄ is a small ordered cell, which stands for a crystal whose mixed atoms are usually disordered. Its gap and band edges may differ from a random one's by a few tenths of an eV.", "Nothing tests how far the two crystals would react in time, or whether this interface could be grown. Other faces, endings or oxygen contents can give very different values."], "caution": "Some of these results are doubtful; see the notes after them.", "substrate": {"formula": "Zn2SnO4", "space_group": "Imma", "lattice_lengths_A": [5.984, 6.236, 8.66], "face": "(001)", "cells_in_the_ending": 1, "outer_planes_before_relaxing": "Zn, Zn₂O₄ at 0.9 Å, Zn at 1.9 Å", "on_the_relaxed_bare_face": "each element's outermost atom lies at a depth of 0.0 Å for Zn, 0.2 Å for O and 2.5 Å for Sn", "hse06_gap_eV": 2.82, "r2scan_rvv10_gap_without_spin_orbit_coupling_eV": 1.53, "spin_orbit_coupling_included": true, "bare_ionisation_energy_eV": 6.76, "bare_electron_affinity_eV": 3.95}, "film": {"formula": "Ni3P", "space_group": "I-4", "lattice_lengths_A": [8.844, 8.844, 4.317], "face": "(110)", "cells_in_the_ending": 1, "outer_planes_before_relaxing": "Ni₂, NiP at 0.4 Å, P at 1.0 Å, Ni at 1.3 Å", "on_the_relaxed_bare_face": "each element's outermost atom lies at a depth of 0.0 Å for Ni and 0.0 Å for P", "note": "The lattice lengths are the unstrained crystal's, and the bare levels the strained film's.", "bare_work_function_eV": 4.86}, "fit": "3 cells of Ni₃P(110) on 2 of Zn₂SnO₄(001), with [1-1-3] along [110], in 74.6 Å² and 264 atoms; the film is strained by −3.7% and −4.3% in the plane and +5.0% along its normal", "values": {"electron_barrier_eV": 0.41, "hole_barrier_eV": 2.41, "work_of_separation_J_per_m2": 1.62, "shortest_distance_across_A": 1.62, "interface_dipole_eV": 0.5}, "standard_errors": {}, "definitions": {"electron_barrier_eV": "The substrate's conduction edge less the Fermi level.", "hole_barrier_eV": "The Fermi level less the substrate's valence edge.", "work_of_separation_J_per_m2": "The energy to part the interface into two relaxed slabs, with the film still strained.", "shortest_distance_across_A": "The shortest distance between an atom of the substrate and one of the film.", "interface_dipole_eV": "How far joining raises the film's levels against the substrate's, from where a common vacuum level puts them."}, "search": ["the learned potential PET-MAD, with D3's dispersion, relaxed 32 placings of 2 pairs of endings, and has a work of separation of 1.80 J/m² for this one", "Zn₂SnO₄ ends, before relaxing and in one cell of its face, in Zn, Zn₂O₄ at 0.9 Å, Zn at 1.9 Å", "Ni₃P ends, before relaxing and in one cell of its face, in Ni₂, NiP at 0.4 Å, P at 1.0 Å, Ni at 1.3 Å", "Zn₂SnO₄'s indices are on its ordered cell's axes, and its (001) is the (100) face of its parent spinel"], "other_endings": ["in the same DFT with Zn₂SnO₄ ending in Sn₂O₄, Zn at 1.2 Å, Zn₂O₄ at 2.2 Å, which ranks 0.39 J/m² behind: electron barrier 0.75 eV, hole barrier 2.06 eV, dipole +0.16 eV and work of separation 1.32 J/m², with a bare ionisation energy of 6.77 eV for Zn₂SnO₄ and Ni–O nearest across (its joined cell's furthest atom, of Sn, moved 0.26 Å; less sure, for states deep in a bare slab's gap)"], "bonding": "shortest distance across 1.62 Å (P–O, the film's atom first); contacts within 1.17 times their covalent radii and 0.7 Å of both atoms' shortest: P–O 1.3 per nm² at 1.62 Å, Ni–O 2.7 per nm² at 2.02–2.03 Å, Ni–Zn 12.1 per nm² at 2.35–2.75 Å", "structure": {"cell_A": [[5.984, 6.236, 0.0], [-5.984, 6.236, 0.0], [0.0, 0.0, 51.2]], "symbols": "O O Sn Sn O O Zn O O Zn Zn O O Zn O O Sn Sn O O Zn O O Zn Zn O O Zn O O Sn Sn O O Zn O O Zn Zn O O Zn O O Sn Sn O O Zn O O Zn Zn O O Zn O O Sn Sn O O Zn O O Zn Zn O O Zn O O Sn Sn O O Zn O O Zn Zn O O Zn O O Sn Sn O O Zn O O Zn Zn O O Zn O O Sn Sn O O Zn O O Zn Zn O O Zn O O Sn Sn O O Zn O O Zn Zn O O Zn O O Sn Sn O O Zn O O Zn Zn O O Zn O O Sn Sn O O Zn O O Zn Zn O O Zn O O Sn Sn O O Zn O O Zn Zn O O Zn Ni Ni P Ni P Ni Ni Ni Ni Ni Ni P Ni P Ni Ni Ni Ni P Ni P Ni Ni Ni Ni Ni Ni P Ni P Ni Ni Ni Ni P Ni P Ni Ni Ni Ni Ni Ni P Ni P Ni Ni Ni Ni P Ni P Ni Ni Ni Ni Ni Ni P Ni P Ni Ni Ni Ni P Ni P Ni Ni Ni Ni Ni Ni P Ni P Ni Ni Ni Ni P Ni P Ni Ni Ni Ni Ni Ni P Ni P Ni Ni", "substrate_atoms": 168, "positions_from_the_learned_potential_A": [[-1.34, 10.91, 6.76], [1.34, 4.68, 6.76], [-0.0, 12.47, 6.97], [-0.0, 3.12, 6.97], [1.32, 1.56, 6.83], [-1.32, 7.79, 6.83], [2.99, 4.67, 7.94], [-0.0, 0.1, 8.98], [-0.0, 3.01, 8.98], [-4.46, 7.79, 8.97], [-1.53, 7.79, 8.97], [-3.0, 9.27, 9.1], [-3.0, 6.32, 9.09], [-0.0, 4.68, 10.01], [-4.38, 7.79, 11.14], [-1.6, 7.79, 11.14], [-2.99, 9.35, 11.15], [-2.99, 6.24, 11.15], [4.38, 4.68, 11.19], [1.6, 4.68, 11.19], [0.0, 1.56, 12.37], [2.99, 3.22, 13.19], [2.99, 6.13, 13.19], [-1.5, 10.91, 13.31], [1.5, 4.68, 13.31], [0.0, 6.13, 13.44], [0.0, 3.22, 13.44], [-2.99, 7.79, 14.26], [-1.4, 10.91, 15.47], [1.4, 4.68, 15.47], [-5.98, 6.24, 15.48], [0.0, 3.12, 15.48], [1.4, 1.56, 15.48], [-1.4, 7.79, 15.48], [2.99, 4.68, 16.7], [0.0, 0.11, 17.52], [0.0, 3.01, 17.52], [-4.49, 7.79, 17.64], [-1.5, 7.79, 17.64], [-2.99, 9.25, 17.77], [-2.99, 6.34, 17.77], [0.0, 4.68, 18.59], [-4.39, 7.79, 19.8], [-1.59, 7.79, 19.8], [-2.99, 9.35, 19.81], [-2.99, 6.24, 19.81], [4.39, 4.68, 19.81], [1.59, 4.68, 19.81], [0.0, 1.56, 21.03], [2.99, 3.22, 21.85], [2.99, 6.13, 21.85], [-1.5, 10.91, 21.97], [1.5, 4.68, 21.97], [0.0, 6.13, 22.1], [0.0, 3.22, 22.1], [-2.99, 7.79, 22.91], [-1.4, 10.91, 24.13], [1.4, 4.68, 24.13], [-5.98, 6.24, 24.14], [0.0, 3.12, 24.14], [1.4, 1.56, 24.14], [-1.4, 7.79, 24.14], [2.99, 4.68, 25.36], [-0.0, 0.11, 26.18], [-0.0, 3.01, 26.18], [1.5, 1.57, 26.29], [-1.51, 7.8, 26.28], [-2.99, 9.25, 26.44], [-3.0, 6.34, 26.43], [0.0, 4.68, 27.23], [-4.38, 7.79, 28.5], [-1.6, 7.79, 28.47], [-2.99, 9.35, 28.47], [-3.0, 6.23, 28.45], [4.41, 4.65, 28.5], [1.61, 4.68, 28.47], [0.01, 1.65, 29.75], [2.97, 3.18, 30.55], [3.01, 6.03, 30.47], [-1.44, 10.93, 30.7], [1.45, 4.63, 30.6], [0.23, 6.4, 30.81], [-0.04, 3.4, 30.63], [-2.95, 7.72, 31.54], [-1.34, 4.68, 6.76], [1.34, 10.91, 6.76], [-0.0, 6.23, 6.97], [-0.0, 9.36, 6.97], [1.32, 7.79, 6.83], [-1.32, 1.56, 6.83], [-2.99, 4.67, 7.94], [-0.0, 6.34, 8.98], [-0.0, 9.25, 8.98], [1.52, 7.79, 8.97], [4.45, 7.79, 8.97], [2.99, 9.27, 9.1], [2.99, 6.32, 9.09], [-0.0, 10.91, 10.01], [1.6, 7.79, 11.14], [4.38, 7.79, 11.14], [2.99, 9.35, 11.15], [2.99, 6.24, 11.15], [-1.6, 4.68, 11.19], [-4.38, 4.68, 11.19], [0.0, 7.79, 12.37], [-2.99, 3.22, 13.19], [-2.99, 6.13, 13.19], [-1.5, 4.68, 13.31], [-4.49, 4.68, 13.31], [0.0, 12.37, 13.44], [0.0, 9.46, 13.44], [2.99, 7.79, 14.26], [-1.4, 4.68, 15.47], [1.4, 10.91, 15.47], [0.0, 6.24, 15.48], [0.0, 9.35, 15.48], [1.4, 7.79, 15.48], [-1.4, 1.56, 15.48], [-2.99, 4.68, 16.7], [0.0, 6.34, 17.52], [0.0, 9.25, 17.52], [1.5, 7.79, 17.64], [-1.5, 1.56, 17.64], [2.99, 9.25, 17.77], [2.99, 6.34, 17.77], [0.0, 10.91, 18.59], [1.59, 7.79, 19.8], [4.39, 7.79, 19.8], [-2.99, 3.12, 19.81], [2.99, 6.24, 19.81], [-1.59, 4.68, 19.81], [-4.39, 4.68, 19.81], [0.0, 7.79, 21.03], [-2.99, 3.22, 21.85], [-2.99, 6.13, 21.85], [-1.5, 4.68, 21.97], [-4.49, 4.68, 21.97], [0.0, 12.37, 22.1], [0.0, 9.46, 22.1], [2.99, 7.79, 22.91], [-1.4, 4.68, 24.13], [1.4, 10.91, 24.13], [0.0, 6.24, 24.14], [0.0, 9.35, 24.14], [1.4, 7.79, 24.14], [-1.4, 1.56, 24.14], [-2.99, 4.68, 25.36], [-0.0, 6.35, 26.18], [-0.0, 9.24, 26.18], [1.5, 7.79, 26.27], [-1.49, 1.56, 26.28], [2.99, 9.25, 26.4], [3.01, 6.34, 26.41], [-0.01, 10.92, 27.22], [1.62, 7.79, 28.43], [4.38, 7.8, 28.49], [-2.99, 3.14, 28.41], [3.02, 6.22, 28.43], [-1.6, 4.7, 28.45], [-4.42, 4.68, 28.49], [0.03, 8.0, 29.57], [-3.07, 3.25, 30.45], [-2.93, 6.04, 30.53], [-1.53, 4.58, 30.66], [1.34, 10.91, 30.63], [5.96, 6.23, 30.83], [-0.06, 9.47, 30.83], [3.17, 7.77, 31.29], [-2.23, 8.69, 44.44], [1.39, 1.51, 44.38], [-2.88, 6.57, 44.4], [-0.79, 2.53, 43.99], [-0.25, 4.58, 43.58], [1.59, 3.47, 43.19], [-1.92, 9.64, 42.17], [-3.1, 7.6, 42.3], [0.62, 1.43, 41.76], [-0.6, 3.48, 41.63], [1.91, 3.43, 40.8], [-2.29, 6.74, 40.47], [-1.88, 8.82, 39.76], [0.3, 4.48, 39.83], [-3.94, 7.68, 39.41], [-0.3, 2.41, 39.42], [-2.24, 6.58, 38.03], [1.42, 3.53, 38.04], [-2.83, 8.64, 37.6], [-0.64, 4.66, 37.67], [-0.25, 2.57, 36.95], [-4.44, 7.62, 36.63], [-1.91, 7.67, 35.82], [2.88, 3.55, 35.68], [0.62, 3.5, 35.19], [-0.59, 1.38, 35.1], [-4.0, 7.64, 34.25], [-2.17, 8.81, 33.92], [-1.59, 6.77, 33.41], [0.31, 2.41, 33.28], [2.08, 3.51, 32.99], [-0.26, 4.57, 32.99], [-2.23, 4.53, 44.44], [1.39, 9.82, 44.38], [3.1, 8.65, 44.4], [-0.79, 10.85, 43.99], [-0.25, 0.42, 43.58], [-4.39, 5.55, 43.19], [-1.92, 5.49, 42.17], [-3.1, 3.44, 42.3], [0.62, 9.74, 41.76], [-0.6, 11.79, 41.63], [-4.07, 5.51, 40.8], [-2.29, 2.58, 40.47], [-1.88, 4.66, 39.76], [0.3, 0.32, 39.83], [2.04, 9.76, 39.41], [-0.3, 10.72, 39.42], [-2.24, 2.41, 38.01], [-4.56, 5.61, 38.06], [-2.82, 4.48, 37.6], [5.34, 6.76, 37.64], [-0.26, 10.88, 37.01], [1.54, 9.67, 36.69], [-1.91, 3.49, 35.79], [-3.09, 5.62, 35.71], [-5.36, 5.64, 35.3], [-0.54, 9.73, 35.16], [1.94, 9.78, 34.33], [-2.23, 4.68, 33.89], [-1.86, 2.58, 33.34], [0.33, 10.86, 33.41], [-3.88, 5.68, 32.99], [-0.37, 0.43, 32.73], [3.75, 6.61, 44.44], [1.39, 5.67, 44.38], [3.1, 4.49, 44.4], [-0.79, 6.69, 43.99], [-0.25, 8.74, 43.58], [1.59, 7.63, 43.19], [4.07, 7.57, 42.17], [2.89, 5.52, 42.3], [0.62, 5.58, 41.76], [-0.6, 7.64, 41.63], [1.91, 7.59, 40.8], [3.7, 4.66, 40.47], [4.11, 6.74, 39.76], [0.3, 8.63, 39.83], [2.04, 5.6, 39.41], [-0.3, 6.57, 39.42], [3.74, 4.5, 38.02], [1.42, 7.67, 38.08], [3.16, 6.56, 37.59], [-0.64, 8.82, 37.67], [-0.23, 6.73, 37.0], [1.55, 5.54, 36.6], [4.06, 5.6, 35.79], [2.81, 7.69, 35.68], [0.51, 7.67, 35.19], [-0.59, 5.52, 35.26], [1.77, 5.56, 34.15], [3.64, 6.72, 33.88], [4.16, 4.69, 33.39], [0.31, 6.65, 32.4], [1.88, 7.77, 33.25], [-0.32, 8.88, 32.72]], "relaxed_positions_A": [[-1.34, 10.91, 6.76], [1.34, 4.68, 6.76], [-0.0, 12.47, 6.97], [-0.0, 3.12, 6.97], [1.32, 1.56, 6.83], [-1.32, 7.79, 6.83], [2.99, 4.67, 7.94], [-0.0, 0.1, 8.98], [-0.0, 3.01, 8.98], [-4.46, 7.79, 8.97], [-1.53, 7.79, 8.97], [-3.0, 9.27, 9.1], [-3.0, 6.32, 9.09], [-0.0, 4.68, 10.01], [-4.38, 7.79, 11.14], [-1.6, 7.79, 11.14], [-2.99, 9.35, 11.15], [-2.99, 6.24, 11.15], [4.38, 4.68, 11.19], [1.6, 4.68, 11.19], [0.0, 1.56, 12.37], [2.99, 3.22, 13.19], [2.99, 6.13, 13.19], [-1.5, 10.91, 13.31], [1.5, 4.68, 13.31], [0.0, 6.13, 13.44], [0.0, 3.22, 13.44], [-2.99, 7.79, 14.26], [-1.4, 10.91, 15.47], [1.4, 4.68, 15.47], [-5.98, 6.24, 15.48], [0.0, 3.12, 15.48], [1.4, 1.56, 15.48], [-1.4, 7.79, 15.48], [2.99, 4.68, 16.7], [0.0, 0.11, 17.52], [0.0, 3.01, 17.52], [-4.49, 7.79, 17.64], [-1.5, 7.79, 17.64], [-2.99, 9.25, 17.77], [-2.99, 6.34, 17.77], [0.0, 4.68, 18.59], [-4.39, 7.79, 19.8], [-1.59, 7.79, 19.8], [-2.99, 9.35, 19.81], [-2.99, 6.24, 19.81], [4.39, 4.68, 19.81], [1.59, 4.68, 19.81], [0.0, 1.56, 21.03], [2.99, 3.22, 21.85], [2.99, 6.13, 21.85], [-1.5, 10.91, 21.97], [1.5, 4.68, 21.97], [0.0, 6.13, 22.1], [0.0, 3.22, 22.1], [-2.99, 7.79, 22.91], [-1.4, 10.91, 24.13], [1.4, 4.68, 24.13], [-5.98, 6.24, 24.14], [0.0, 3.12, 24.14], [1.4, 1.56, 24.14], [-1.4, 7.79, 24.14], [2.99, 4.68, 25.36], [0.0, 0.11, 26.17], [0.0, 3.01, 26.17], [1.5, 1.56, 26.3], [-1.5, 7.79, 26.29], [-2.99, 9.25, 26.43], [-3.0, 6.34, 26.42], [0.01, 4.67, 27.25], [-4.37, 7.78, 28.47], [-1.59, 7.79, 28.45], [-2.99, 9.35, 28.47], [-2.99, 6.23, 28.45], [4.41, 4.65, 28.48], [1.62, 4.68, 28.46], [0.01, 1.63, 29.72], [3.01, 3.16, 30.52], [3.01, 6.03, 30.47], [-1.42, 10.94, 30.71], [1.48, 4.59, 30.67], [0.21, 6.39, 30.81], [-0.02, 3.38, 30.54], [-2.93, 7.73, 31.56], [-1.34, 4.68, 6.76], [1.34, 10.91, 6.76], [-0.0, 6.23, 6.97], [-0.0, 9.36, 6.97], [1.32, 7.79, 6.83], [-1.32, 1.56, 6.83], [-2.99, 4.67, 7.94], [-0.0, 6.34, 8.98], [-0.0, 9.25, 8.98], [1.52, 7.79, 8.97], [4.45, 7.79, 8.97], [2.99, 9.27, 9.1], [2.99, 6.32, 9.09], [-0.0, 10.91, 10.01], [1.6, 7.79, 11.14], [4.38, 7.79, 11.14], [2.99, 9.35, 11.15], [2.99, 6.24, 11.15], [-1.6, 4.68, 11.19], [-4.38, 4.68, 11.19], [0.0, 7.79, 12.37], [-2.99, 3.22, 13.19], [-2.99, 6.13, 13.19], [-1.5, 4.68, 13.31], [-4.49, 4.68, 13.31], [0.0, 12.37, 13.44], [0.0, 9.46, 13.44], [2.99, 7.79, 14.26], [-1.4, 4.68, 15.47], [1.4, 10.91, 15.47], [0.0, 6.24, 15.48], [0.0, 9.35, 15.48], [1.4, 7.79, 15.48], [-1.4, 1.56, 15.48], [-2.99, 4.68, 16.7], [0.0, 6.34, 17.52], [0.0, 9.25, 17.52], [1.5, 7.79, 17.64], [-1.5, 1.56, 17.64], [2.99, 9.25, 17.77], [2.99, 6.34, 17.77], [0.0, 10.91, 18.59], [1.59, 7.79, 19.8], [4.39, 7.79, 19.8], [-2.99, 3.12, 19.81], [2.99, 6.24, 19.81], [-1.59, 4.68, 19.81], [-4.39, 4.68, 19.81], [0.0, 7.79, 21.03], [-2.99, 3.22, 21.85], [-2.99, 6.13, 21.85], [-1.5, 4.68, 21.97], [-4.49, 4.68, 21.97], [0.0, 12.37, 22.1], [0.0, 9.46, 22.1], [2.99, 7.79, 22.91], [-1.4, 4.68, 24.13], [1.4, 10.91, 24.13], [0.0, 6.24, 24.14], [0.0, 9.35, 24.14], [1.4, 7.79, 24.14], [-1.4, 1.56, 24.14], [-2.99, 4.68, 25.36], [0.0, 6.34, 26.17], [0.0, 9.25, 26.17], [1.5, 7.78, 26.28], [-1.48, 1.56, 26.3], [2.99, 9.24, 26.39], [3.01, 6.34, 26.41], [-0.01, 10.92, 27.23], [1.62, 7.79, 28.42], [4.37, 7.79, 28.46], [-2.99, 3.13, 28.41], [3.01, 6.21, 28.43], [-1.6, 4.69, 28.43], [-4.41, 4.69, 28.47], [0.03, 8.0, 29.59], [-3.05, 3.24, 30.44], [-2.92, 6.04, 30.51], [-1.5, 4.57, 30.66], [1.36, 10.94, 30.62], [5.97, 6.23, 30.8], [-0.04, 9.5, 30.81], [3.18, 7.77, 31.32], [-2.24, 8.7, 44.51], [1.38, 1.52, 44.45], [-2.89, 6.58, 44.47], [-0.8, 2.54, 44.06], [-0.25, 4.59, 43.65], [1.59, 3.48, 43.26], [-1.92, 9.65, 42.25], [-3.1, 7.61, 42.37], [0.61, 1.43, 41.83], [-0.6, 3.49, 41.7], [1.91, 3.44, 40.87], [-2.29, 6.74, 40.54], [-1.88, 8.82, 39.83], [0.29, 4.48, 39.9], [-3.95, 7.69, 39.48], [-0.31, 2.42, 39.49], [-2.24, 6.58, 38.07], [1.41, 3.53, 38.1], [-2.84, 8.65, 37.65], [-0.65, 4.66, 37.73], [-0.25, 2.57, 36.99], [-4.45, 7.62, 36.66], [-1.92, 7.68, 35.84], [2.87, 3.56, 35.72], [0.6, 3.51, 35.21], [-0.61, 1.4, 35.13], [-4.04, 7.65, 34.27], [-2.21, 8.81, 33.93], [-1.62, 6.77, 33.45], [0.27, 2.43, 33.25], [2.04, 3.54, 33.06], [-0.27, 4.61, 33.05], [-2.24, 4.54, 44.51], [1.38, 9.83, 44.45], [3.09, 8.66, 44.47], [-0.8, 10.86, 44.06], [-0.25, 0.43, 43.65], [-4.4, 5.56, 43.26], [-1.92, 5.49, 42.25], [-3.1, 3.45, 42.37], [0.61, 9.75, 41.83], [-0.6, 11.8, 41.7], [-4.08, 5.52, 40.87], [-2.29, 2.59, 40.54], [-1.88, 4.67, 39.83], [0.29, 0.33, 39.9], [2.03, 9.77, 39.48], [-0.31, 10.73, 39.49], [-2.24, 2.42, 38.06], [-4.57, 5.62, 38.11], [-2.83, 4.49, 37.65], [5.33, 6.76, 37.69], [-0.26, 10.88, 37.04], [1.54, 9.68, 36.72], [-1.93, 3.49, 35.82], [-3.1, 5.63, 35.75], [-5.38, 5.64, 35.32], [-0.56, 9.72, 35.2], [1.92, 9.78, 34.35], [-2.25, 4.68, 33.91], [-1.88, 2.59, 33.37], [0.3, 10.85, 33.41], [-3.91, 5.69, 33.07], [-0.4, 0.44, 32.73], [3.74, 6.62, 44.51], [1.38, 5.67, 44.45], [3.09, 4.5, 44.47], [-0.8, 6.7, 44.06], [-0.25, 8.75, 43.65], [1.59, 7.64, 43.26], [4.06, 7.57, 42.25], [2.88, 5.53, 42.37], [0.61, 5.59, 41.83], [-0.6, 7.64, 41.7], [1.91, 7.6, 40.87], [3.69, 4.66, 40.54], [4.1, 6.75, 39.83], [0.29, 8.64, 39.9], [2.03, 5.61, 39.48], [-0.31, 6.57, 39.49], [3.74, 4.5, 38.07], [1.42, 7.68, 38.14], [3.15, 6.57, 37.63], [-0.66, 8.82, 37.71], [-0.23, 6.73, 37.05], [1.55, 5.54, 36.62], [4.06, 5.61, 35.82], [2.79, 7.7, 35.71], [0.48, 7.65, 35.22], [-0.61, 5.52, 35.31], [1.76, 5.57, 34.19], [3.63, 6.72, 33.88], [4.14, 4.69, 33.43], [0.27, 6.66, 32.4], [1.85, 7.76, 33.26], [-0.37, 8.87, 32.7]], "largest_force_eV_per_A": 0.057}, "notes_on_the_results": {"warnings": ["Alone, the slab of Zn₂SnO₄ has rearranged, moving an atom of Zn by 1.3 Å. Its bare levels are that slab's, and the work is measured against it."]}, "run_times": ["structure search with the learned potential PET-MAD and D3 (264 atoms): 605 s on 16 vCPUs (AMD EPYC).", "r²SCAN+rVV10 potentials and edges of a bulk crystal in our DFT code (14 atoms): 10 s on 16 vCPUs (AMD EPYC).", "HSE06 band edges of a bulk crystal in our DFT code (14 atoms): 15 s on 16 vCPUs (AMD EPYC).", "r²SCAN+rVV10 relaxation of a slab in our DFT code, 5 runs (96 to 264 atoms): 123 to 2,064 s each on 16 vCPUs (AMD EPYC).", "r²SCAN+rVV10 single point of a slab in our DFT code, 2 runs (264 atoms): 549 to 1,032 s each on 60 vCPUs (AMD EPYC, Intel Xeon).", "r²SCAN+rVV10 single point of a slab in our DFT code, 3 runs (96 to 168 atoms): 118 to 265 s each on 16 vCPUs (AMD EPYC)."]}